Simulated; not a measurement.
{"property": "cleavage with guests", "host": "CoSi2", "host_structure": "fluorite-type", "plane": "(1 1 1)", "guest": "C on Si sites", "coverage": "2.05 per nm², which is 1 in 4 of the plane's own cells", "series": ["The cleavage of fluorite-type CoSi2 on (1 1 1), with guests on Si sites, 1 in 4 cells", "The cleavage of fluorite-type CoSi2 on (1 1 1), with C on Si sites"], "definition": "The guests lie in an ordered sheet at the cut. The work of separation is the energy to part the crystal at a cut, per unit area, and so is the sum of the two new faces' energies. The rigid one moves the two sides apart with no atom relaxed, and the traction is its slope with the opening. The relaxed work's change for each guest is the guest's energy on the new face less that in the crystal, which is the segregation energy in Rice and Wang's theory of embrittlement. A negative one weakens the crystal. The number of guests is fixed, as in a fast fracture, and every cell is neutral. The relaxed work takes them from their lowest form in the crystal to their lowest on a face, and the rigid one parts the crystal as it has relaxed around them. The rigid values are those of one cut. The cut one layer further along, or one that leaves the guests on the other half, can be weaker. Other defects of the same atoms in the crystal, such as an interstitial guest beside a vacancy, weren't searched, and may be lower. The z axis is the plane's normal, so a slab's upper face is (1 1 1).", "method": "r²SCAN in VASP 6.6.1 (a patched build), on 48 sites that are 12.3 Å thick, in a cell of 7.51 × 7.51 Å at 60°, with about 12.5 Å of vacuum once they're apart. The learned potential PET-MAD ranked the plane's cuts, of which r²SCAN's lowest was taken, and searched the clean faces for a reconstruction in this cell. It then relaxed the guest from the faces' outermost Si sites, and from each sort of Si site in the crystal, in 23 relaxations. r²SCAN relaxed the lowest forms, and every value and structure here is DFT's. In the crystal the plane's lattice was held, and the cell's lean and height relaxed on the coarser mesh, so the traction at no opening isn't quite zero. The search held that lean, so it may have missed a lower form that needs a slide. Moments were tried with the guest in the crystal and on a face. Proposed forms in which a layer peels off were left out, since in a metastable crystal they begin another phase. So were clean faces on which the search's heat or hard shakes had put an atom on another element's site, or sunk one metal below another, which takes diffusion. The slab's middle, with 16 of its atoms, was held as in the crystal. The rest was relaxed on 12 k-points, and the energy is on 36 k-points, with Methfessel–Paxton smearing of 0.2 eV and, where its faces differ, a dipole correction. A relaxation had that only if the slab has a gap and its two vacuum levels differ by over 1 eV. The closed cell has the same points in the plane, and its cut was opened by lengthening its third vector, with fewer points along that as it opens, which can move the curve's tail by up to 3% of the work. All values are from plane waves to 600 eV and the PAW datasets Co_sv_GW, Si and C_GW_new. Stresses were corrected for the basis's Pulay stress. Moments, parallel on each face, were tried on any d elements among the atoms that lose bonds. A magnetic state is given if it's over 4 meV lower, so where moments are just setting in, a traction can be too high by a few per cent of the peak. PBEsol, RPBE and r²SCAN+rVV10 repeated the key energies, and the traction at r²SCAN's peak, as single points on its structures, strained to their own lattices, but for r²SCAN+rVV10, which is on r²SCAN's. The other functionals had the starting moments of r²SCAN's magnetic states, and tried no others. Bader's charges are from critic2. Neighbours are listed out to 2.81 Å, or to 1.22 times the nearest one's distance if that is more, and gaps are those on the k-mesh. There is no spin–orbit coupling, zero-point motion or temperature.", "known_errors": "Values of this sort haven't been checked against measurements. In a few tests, a finer k-mesh, a thicker slab or single points in a second code, our DFT code, moved a guest's change in the relaxed work by about 0.01 eV, or under 1% of its cell's work. A harder search of 9 random cases moved none by over 0.01 eV. Those forms are included, but a face, or a guest on a site, may have a lower one too. The changes in the rigid work and the traction depend far more on the guest's form, and on how it lies to the cut: with N in AlN, two equally low forms give the first as 0.0 and −1.0 eV. ", "doubts": ["Some of these results are doubtful; see the notes after them."], "change_in_the_relaxed_work_eV_per_guest": {"r2SCAN": -0.73, "PBEsol": -0.54, "RPBE": -0.65, "r2SCAN+rVV10": -0.67}, "agreement_on_that_change": "The methods agree on the sign. They span 0.19 eV, or 29% of their mean size.", "change_in_the_relaxed_work_percent": {"r2SCAN": -7.1, "PBEsol": -5.1, "RPBE": -7.9, "r2SCAN+rVV10": -5.7}, "change_in_the_rigid_work_eV_per_guest": {"r2SCAN": 0.36, "PBEsol": 0.61, "RPBE": 0.4, "r2SCAN+rVV10": 0.42}, "change_in_the_peak_traction_percent": {"r2SCAN": 3.0, "PBEsol": 7.5, "RPBE": 5.9, "r2SCAN+rVV10": 2.8}, "agreement_on_the_traction's_change": "The methods agree on the sign. They span 4.7 percentage points, or 98% of their mean size.", "relaxed_work_of_separation_J_per_m2": {"with_guests": {"r2SCAN": 3.12, "PBEsol": 3.25, "RPBE": 2.42, "r2SCAN+rVV10": 3.62}, "clean": {"r2SCAN": 3.36, "PBEsol": 3.42, "RPBE": 2.63, "r2SCAN+rVV10": 3.84}}, "peak_traction_GPa": {"with_guests": {"r2SCAN": 31.7, "PBEsol": 31.3, "RPBE": 26.6, "r2SCAN+rVV10": 32.7}, "clean": {"r2SCAN": 30.7, "PBEsol": 29.2, "RPBE": 25.2, "r2SCAN+rVV10": 31.8}}, "cut": {"bonds_broken_in_the_cell": "8 Co–Si of 2.30 Å, 12 Si–Si of 2.66 Å", "outermost_atoms": "4 Si on both faces", "gap_between_its_atomic_planes_ang": 1.53}, "perfect_crystal_r2SCAN": {"space_group": "Fm-3m (225)", "conventional_cell_to_which_the_indices_refer": {"a_ang": 5.313}, "atoms": [{"element": "Si", "neighbours_ang": "4 Co at 2.300, 6 Si at 2.656", "bader_charge_e": 0.61}, {"element": "Co", "neighbours_ang": "8 Si at 2.300", "bader_charge_e": -1.22}]}, "guest_in_the_crystal_r2SCAN": {"distance_from_the_cut's_middle_ang": 0.94, "neighbours_ang": "1 Co at 1.967, 2 Co at 1.990, 1 Co at 2.002, 1 Si at 2.219, 2 Si at 2.314", "bader_charge_e": -1.11, "moment_muB": 0.0, "expansion_along_the_normal_ang": -0.14, "slide_of_the_two_halves_past_each_other_ang": 0.26, "starts_on_the_coarser_mesh": [{"start": "one of the search's", "energy_eV": 0.22, "distance_from_the_cut's_middle_ang": 1.33, "neighbours_ang": "1 Co at 1.866, 3 Co at 1.990, 3 Si at 2.410"}, {"start": "one of the search's", "energy_eV": 0.05, "distance_from_the_cut's_middle_ang": 0.94, "neighbours_ang": "1 Co at 1.967, 3 Co at 1.997, 1 Si at 2.226, 2 Si at 2.320"}, {"start": "a trial of moments", "ended": "as the one given"}, {"start": "a trial of moments that has some on C or N", "energy_eV": 0.0}], "structure": {"cell_ang": [[7.513, 0.0, 0.0], [3.757, 6.507, 0.0], [-3.979, -2.04, 12.128]], "atoms_ang": ["Si -0.078 0.075 0.797", "Co 1.784 1.182 1.518", "Si -1.997 -1.032 2.214", "Si 1.775 1.169 3.816", "Co 3.650 2.261 4.575", "Si -0.090 0.082 5.309", "Si 3.619 2.279 6.853", "Co 5.505 3.335 7.614", "Si 1.814 1.221 8.416", "Si 5.502 3.253 9.893", "Co 7.272 4.507 10.620", "Si 1.849 3.300 0.702", "Co 3.651 4.416 1.518", "Si -0.078 2.290 2.214", "Si 3.657 4.431 3.816", "Co 5.566 5.492 4.510", "Si 1.772 3.345 5.314", "Si 5.553 5.500 6.806", "Co 7.404 6.624 7.614", "Si 3.632 4.371 8.416", "Si 7.474 6.668 9.893", "Co 9.432 7.598 10.599", "Si 5.437 5.567 11.374", "Si 3.664 0.161 0.871", "Co 5.528 1.177 1.524", "Si 1.808 -1.013 2.236", "Si 5.534 1.173 3.816", "Co 7.411 2.279 4.513", "Si 3.658 0.093 5.316", "Si 7.405 2.243 6.832", "Co 9.247 3.367 7.609", "Si 5.558 1.159 8.305", "Si 9.108 3.447 9.826", "Co 11.054 3.910 10.855", "Si 7.418 2.325 11.354", "Si 5.475 3.298 0.871", "Co 7.415 4.425 0.962", "Si 3.643 2.265 2.327", "Si 7.420 4.422 3.729", "Co 9.272 5.501 4.513", "Si 5.531 3.338 5.316", "Si 9.300 5.525 6.832", "Co 11.231 6.560 7.676", "Si 7.359 4.457 8.303", "Si 11.273 6.535 9.937", "Co 13.437 8.038 10.855", "Si 9.235 5.472 11.354", "C 4.059 2.024 11.221"]}}, "guest_on_a_face_r2SCAN": {"face": "upper", "height_over_the_host's_outermost_atom_ang": -0.3, "neighbours_ang": "2 Co at 1.795, 1 Si at 2.008, 2 Si at 2.806", "bader_charge_e": -0.98, "work_function_eV": {"upper_face": 5.16, "lower_face": 5.2}, "starts_on_the_coarser_mesh": [{"start": "one of the search's", "ended": "as the one given"}, {"start": "one of the search's", "energy_eV": 0.25, "face": "upper", "height_over_the_host's_outermost_atom_ang": -0.5, "neighbours_ang": "2 Co at 2.001, 1 Co at 2.038, 1 Si at 2.318, 2 Si at 2.396"}], "structure": {"cell_ang": [[7.513, 0.0, 0.0], [3.757, 6.507, 0.0], [0.0, 0.0, 23.2]], "atoms_ang": ["Si 0.009 0.004 6.384", "Co 1.889 1.090 7.036", "Si -1.867 -1.079 7.788", "Si 1.880 1.084 9.333", "Co 3.757 2.168 10.084", "Si 0.001 -0.001 10.851", "Si 3.757 2.168 12.385", "Co 5.636 3.252 13.151", "Si 1.876 1.082 13.920", "Si 5.676 3.276 15.389", "Co 7.498 4.328 16.209", "Si 1.887 3.256 6.389", "Co 3.768 4.344 7.027", "Si 0.009 2.173 7.788", "Si 3.756 4.336 9.328", "Co 5.636 5.421 10.084", "Si 1.879 3.252 10.851", "Si 5.636 5.421 12.385", "Co 7.514 6.506 13.151", "Si 3.749 4.331 13.902", "Si 7.436 6.472 15.419", "Co 9.205 7.660 16.230", "Si 5.580 5.368 16.866", "Si 3.764 0.005 6.389", "Co 5.647 1.089 7.027", "Si 1.888 -1.080 7.788", "Si 5.634 1.083 9.328", "Co 7.514 2.168 10.084", "Si 3.757 -0.001 10.851", "Si 7.514 2.168 12.385", "Co 9.392 3.252 13.151", "Si 5.626 1.080 13.902", "Si 9.324 3.202 15.419", "Co 11.238 4.140 16.230", "Si 7.440 2.147 16.866", "Si 5.644 3.258 6.385", "Co 7.525 4.343 7.038", "Si 3.769 2.175 7.790", "Si 7.513 4.337 9.334", "Co 9.392 5.421 10.084", "Si 5.636 3.252 10.851", "Si 9.392 5.421 12.385", "Co 11.271 6.506 13.151", "Si 7.534 4.349 13.902", "Si 11.197 6.463 15.481", "Co 13.042 7.528 16.209", "Si 9.378 5.413 16.813", "C 4.264 2.461 16.562"]}}, "clean_slab_r2SCAN": {"work_function_eV": 5.18, "largest_move_from_the_crystal's_sites_ang": 0.13}, "rigid_opening_with_guests_r2SCAN": {"columns": ["opening_ang", "energy_J_per_m2", "traction_GPa", "largest_moment_muB"], "rows": ["0 | 0.0 | 0.0 | 0.44", "0.25 | 0.417 | 27.6 | 0.49", "0.45 | 1.025 | 31.7 | 0.51", "0.65 | 1.63 | 28.5 | 0.53", "0.9 | 2.255 | 21.6 | 0.55", "1.4 | 3.008 | 9.46 | 0.62", "2.2 | 3.412 | 2.6 | 0.76", "apart | 3.602 | – | 0.81"]}, "rigid_opening_clean_r2SCAN": {"columns": ["opening_ang", "energy_J_per_m2", "traction_GPa"], "rows": ["0 | 0.0 | 0.26", "0.25 | 0.413 | 27.4", "0.45 | 1.008 | 30.7", "0.65 | 1.592 | 27.8", "0.9 | 2.206 | 21.7", "1.4 | 2.965 | 8.74", "2.2 | 3.303 | 2.13", "apart | 3.483 | –"]}, "notes_on_the_results": {"doubts": ["From either of two starts, a single point for PBEsol's value kept under half the moments of the state that it repeats, so it may be another magnetic state's.", "From either of two starts, a single point for RPBE's value kept under half the moments of the state that it repeats, so it may be another magnetic state's.", "r²SCAN gave the host's atoms at the faces moments of up to 0.81 μB, though the crystal isn't a magnet. It tends to overstate metals' magnetism."]}, "run_times": ["r²SCAN relaxation of the crystal, in VASP (3 atoms): 308 s on 16 vCPUs (AMD EPYC).", "a search of cuts and their faces on the learned potential PET-MAD (12 atoms): 137 s on 16 vCPUs (AMD EPYC).", "r²SCAN relaxation of a slab, in VASP (12 atoms): 351 s on 16 vCPUs (AMD EPYC).", "r²SCAN trial of moments, in VASP (12 atoms): 298 s on 16 vCPUs (AMD EPYC).", "r²SCAN relaxation of a slab, from a shake, in VASP (12 atoms): 1,042 s on 16 vCPUs (AMD EPYC).", "a search of faces in a wider cell on the learned potential PET-MAD (48 atoms): 254 s on 16 vCPUs (Intel Xeon).", "r²SCAN relaxation of a slab, in VASP, 3 runs (48 atoms): 538 to 6,819 s each on 32 vCPUs (AMD EPYC, Intel Xeon).", "r²SCAN trial of moments, in VASP, 3 runs (48 atoms): 1,519 to 3,119 s each on 32 vCPUs (AMD EPYC, Intel Xeon).", "r²SCAN relaxation of a slab, from a shake, in VASP (48 atoms): 2,928 s on 32 vCPUs (AMD EPYC).", "a search of a guest's sites on the learned potential PET-MAD (48 atoms): 158 s on 16 vCPUs (AMD EPYC).", "r²SCAN single point of the closed cell, in VASP, 3 runs (48 atoms): 535 to 6,877 s each on 32 vCPUs (AMD EPYC, Intel Xeon).", "r²SCAN single point of a slab, in VASP, 5 runs (48 atoms): 1,134 to 8,559 s each on 32 vCPUs (AMD EPYC, Intel Xeon).", "r²SCAN single point of a partly opened cut, in VASP, 12 runs (48 atoms): 600 to 9,053 s each on 32 vCPUs (AMD EPYC, Intel Xeon).", "PBEsol relaxation of the crystal, in VASP (3 atoms): 21 s on 16 vCPUs (AMD EPYC).", "PBEsol single point of the closed cell, in VASP, 3 runs (48 atoms): 426 to 4,610 s each on 32 vCPUs (AMD EPYC).", "PBEsol single point of a slab, in VASP, 5 runs (48 atoms): 687 to 5,061 s each on 32 vCPUs (AMD EPYC, Intel Xeon).", "PBEsol single point of a partly opened cut, in VASP, 3 runs (48 atoms): 433 to 3,494 s each on 32 vCPUs (AMD EPYC, Intel Xeon).", "RPBE relaxation of the crystal, in VASP (3 atoms): 29 s on 16 vCPUs (AMD EPYC).", "RPBE single point of the closed cell, in VASP, 3 runs (48 atoms): 679 to 6,918 s each on 32 vCPUs (AMD EPYC, Intel Xeon).", "RPBE single point of a slab, in VASP, 5 runs (48 atoms): 578 to 8,304 s each on 32 vCPUs (AMD EPYC, Intel Xeon).", "RPBE single point of a partly opened cut, in VASP, 3 runs (48 atoms): 501 to 5,056 s each on 32 vCPUs (AMD EPYC, Intel Xeon).", "r²SCAN+rVV10 single point of the closed cell, in VASP, 2 runs (48 atoms): 1,139 to 3,678 s each on 32 vCPUs (AMD EPYC).", "r²SCAN+rVV10 single point of a slab, in VASP, 4 runs (48 atoms): 1,374 to 3,997 s each on 32 vCPUs (AMD EPYC, Intel Xeon).", "r²SCAN+rVV10 single point of a partly opened cut, in VASP, 2 runs (48 atoms): 1,111 to 4,506 s each on 32 vCPUs (AMD EPYC).", "r²SCAN relaxation of the crystal with its guest, in VASP, 4 runs (48 atoms): 3,166 to 4,446 s each on 32 vCPUs (AMD EPYC, Intel Xeon)."]}